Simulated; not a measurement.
{"material": "F-43m InAs(110) on I-42d ZnSnSb₂(110)", "family": "junctions of semiconductors and insulators", "design": {"substrate": "ZnSnSb2", "film": "InAs", "fit": 1}, "method": "One abrupt interface between two stoichiometric slabs in vacuum, at 0 K, with the film strained to the substrate. Indices are on the axes of each space group's standard setting. Each crystal was relaxed beforehand in r²SCAN+rVV10 in VASP. The learned potential PET-MAD ranked its faces and endings, and with D3 chose the arrangement, and but for magnetic metals and some other magnets set the film's thinning and inner displacements and each slab's far face, which DFT holds as they are. r²SCAN+rVV10 in our DFT code (PAW, 480 eV, dipole correction) relaxed up to 6 Å on each side of the interface, and the same atoms of each slab alone, for up to three pairs of endings. The values are those of the pair with the highest work of separation less the cost of its two cuts, which is the potential's less what the bare slabs gain in DFT. Band edges are those of the unstrained bulk crystals in HSE06, plus any spin–orbit shift from r²SCAN in VASP, lined up by the atoms' potentials in each slab's middle, and followed to the interface along any field there.", "check_against_measurements": {"summary": "The valence offsets were compared with published measurements on 103 pairs, whatever face was measured, and the conduction offsets on 40, many of them derived from measured gaps. They were 0.91 and 0.93 eV off (root mean square). Half of the valence offsets were within 0.38 eV, but 19 missed by over 1 eV, and the worst by 3.9 eV. Sorted afterwards, those with a face that is said to be made neutral by a partly filled plane, or with a warning of a field, did no better than predicting no change, and those with a gap of over 6 eV were about 1.2 eV off. The work and the dipole are unchecked. About a fifth of the library was added after this comparison: most of its magnets, ordered alloys and semimetals, every crystal of over 24 atoms, and those with Pr, Nd or a noble gas.", "properties": {"valence offset": {"bar": "missed, with a mean error in a change of 0.92 eV, against a bar of 0.35 and 1.76 for predicting no change", "least_change_taken_as_resolved": "0.95 eV"}, "conduction offset": {"bar": "missed, with a mean error in a change of 0.70 eV, against a bar of 0.35 and 1.42 for predicting no change", "least_change_taken_as_resolved": "0.95 eV"}}}, "known_limit": "Our DFT code often warns that a k-mesh, which is shifted off Γ, lacks the crystal's symmetry. For 107 bulk crystals with that warning, the HSE06 gaps were within 0.1 eV of VASP's. Its effect on the slabs is untested.", "warnings": ["Nothing tests how far the two crystals would react in time, or whether this interface could be grown. Other faces, endings or oxygen contents can give very different values."], "caution": "Some of these results are doubtful; see the notes after them.", "substrate": {"formula": "ZnSnSb2", "space_group": "I-42d", "lattice_lengths_A": [6.287, 6.287, 12.616], "face": "(110)", "cells_in_the_ending": 1, "outer_planes_before_relaxing": "ZnSnSb₂, ZnSnSb₂ at 2.3 Å", "on_the_relaxed_bare_face": "each element's outermost atom lies at a depth of 0.0 Å for Sb, 0.8 Å for Sn and 0.8 Å for Zn", "hse06_gap_eV": 0.36, "r2scan_rvv10_gap_without_spin_orbit_coupling_eV": 0.23, "spin_orbit_coupling_included": true, "bare_ionisation_energy_eV": 4.61, "bare_electron_affinity_eV": 4.25}, "film": {"formula": "InAs", "space_group": "F-43m", "lattice_lengths_A": [6.088, 6.088, 6.088], "face": "(110)", "cells_in_the_ending": 1, "outer_planes_before_relaxing": "InAs, InAs at 2.2 Å", "on_the_relaxed_bare_face": "each element's outermost atom lies at a depth of 0.0 Å for As and 0.7 Å for In", "note": "The lattice lengths are the unstrained crystal's, and the bare levels the strained film's.", "hse06_gap_eV": 0.29, "r2scan_rvv10_gap_without_spin_orbit_coupling_eV": 0.12, "spin_orbit_coupling_included": true, "bare_ionisation_energy_eV": 5.21, "bare_electron_affinity_eV": 4.92}, "fit": "2 cells of InAs(110) on 1 of ZnSnSb₂(110), with [1-1-2] along [1-11], in 56.1 Å² and 84 atoms; the film is strained by +3.6% and +3.3% in the plane and −2.3% along its normal", "values": {"valence_offset_eV": -0.59, "conduction_offset_eV": -0.66, "work_of_separation_J_per_m2": 1.31, "shortest_distance_across_A": 2.43, "interface_dipole_eV": 0.01, "alignment": "a broken gap (type III), with the lower conduction edge in InAs and the higher valence edge in ZnSnSb₂"}, "standard_errors": {"valence_offset_eV": 0.2, "conduction_offset_eV": 0.2, "interface_dipole_eV": 0.2}, "definitions": {"valence_offset_eV": "The film's valence edge less the substrate's.", "conduction_offset_eV": "The film's conduction edge less the substrate's.", "work_of_separation_J_per_m2": "The energy to part the interface into two relaxed slabs, with the film still strained.", "shortest_distance_across_A": "The shortest distance between an atom of the substrate and one of the film.", "interface_dipole_eV": "How far joining raises the film's levels against the substrate's, from where a common vacuum level puts them.", "standard_errors": "Rough allowances for tied endings, a field in a slab, charge in r²SCAN's bands or a semimetal's gap on the k-mesh. They aren't statistical, and leave out the method's own error."}, "search": ["the learned potential PET-MAD, with D3's dispersion, relaxed 32 placings, and has a work of separation of 1.32 J/m² for this one", "ZnSnSb₂ ends, before relaxing and in one cell of its face, in ZnSnSb₂, ZnSnSb₂ at 2.3 Å", "InAs ends, before relaxing and in one cell of its face, in InAs, InAs at 2.2 Å"], "other_endings": [], "bonding": "shortest distance across 2.43 Å (As–Zn, the film's atom first); contacts within 1.17 times their covalent radii and 0.7 Å of both atoms' shortest: As–Zn 1.8 per nm² at 2.43 Å, As–Sn 1.8 per nm² at 2.64 Å, In–Sb 3.6 per nm² at 2.81–2.85 Å", "structure": {"cell_A": [[7.717, 0.0, 0.0], [-2.595, 7.268, 0.0], [0.0, 0.0, 57.6]], "symbols": "Sb Zn Sn Sb Sb Zn Sn Sb Sb Zn Sn Sb Sb Zn Sn Sb Sb Zn Sn Sb Sb Zn Sn Sb Sb Zn Sn Sb Sb Zn Sn Sb Sb Zn Sn Sb Sb Zn Sn Sb In As In As In As In As In As In As In As In As In As In As In As In As In As In As In As In As In As In As In As In As In As In As", "substrate_atoms": 40, "positions_from_the_learned_potential_A": [[3.66, 2.76, 7.05], [3.43, 0.21, 7.82], [6.1, 3.93, 7.81], [-1.46, 6.55, 7.01], [2.65, 6.46, 9.4], [-2.51, 7.2, 9.36], [2.55, 3.64, 9.5], [-0.06, 2.57, 9.66], [-1.38, 6.27, 11.59], [-1.3, 3.63, 11.73], [3.86, 0.0, 11.73], [3.92, 2.82, 11.85], [0.06, 2.82, 13.83], [2.56, 3.63, 13.95], [0.0, 0.0, 13.95], [2.48, 6.26, 14.07], [3.78, 2.63, 16.06], [1.26, 7.27, 16.17], [-1.3, 3.63, 16.17], [-1.24, 6.46, 16.29], [2.62, 6.46, 18.28], [0.0, 0.0, 18.4], [2.56, 3.63, 18.4], [-0.08, 2.63, 18.52], [-1.37, 6.26, 20.5], [-1.3, 3.63, 20.62], [3.86, 0.0, 20.62], [3.92, 2.82, 20.74], [0.06, 2.81, 22.7], [2.56, 3.63, 22.85], [5.12, 7.26, 22.85], [2.48, 6.26, 22.95], [3.78, 2.61, 24.94], [1.28, 7.24, 25.06], [6.41, 3.64, 25.02], [-1.24, 6.46, 25.19], [2.58, 6.49, 27.17], [5.11, 7.16, 27.35], [2.56, 3.68, 27.28], [-0.06, 2.57, 27.3], [5.89, 3.96, 49.87], [3.58, 2.87, 50.59], [2.39, 3.71, 48.36], [2.43, 6.4, 48.27], [6.24, 3.73, 46.16], [3.7, 2.8, 46.2], [2.39, 3.72, 44.08], [2.42, 6.42, 44.08], [6.25, 3.72, 41.98], [3.72, 2.79, 41.98], [2.39, 3.72, 39.88], [-0.14, 2.79, 39.88], [6.25, 3.72, 37.78], [3.72, 2.79, 37.78], [2.39, 3.72, 35.67], [2.42, 6.42, 35.67], [6.24, 3.73, 33.6], [3.73, 2.79, 33.57], [2.37, 3.75, 31.51], [2.44, 6.43, 31.51], [6.26, 3.8, 29.47], [3.76, 2.76, 29.43], [3.33, 0.33, 49.87], [-1.58, 6.5, 50.59], [7.55, 0.08, 48.36], [-0.13, 2.77, 48.27], [3.68, 0.1, 46.16], [-1.46, 6.44, 46.2], [7.55, 0.09, 44.08], [-0.14, 2.79, 44.08], [3.69, 0.09, 41.98], [-1.44, 6.42, 41.98], [7.55, 0.09, 39.88], [2.42, 6.42, 39.88], [3.69, 0.09, 37.78], [-1.44, 6.42, 37.78], [7.55, 0.09, 35.67], [-0.14, 2.79, 35.67], [3.68, 0.1, 33.6], [-1.43, 6.42, 33.57], [7.56, 0.09, 31.48], [-0.13, 2.78, 31.5], [3.68, 0.04, 29.42], [-1.44, 6.45, 29.34]], "relaxed_positions_A": [[3.66, 2.76, 7.05], [3.43, 0.21, 7.82], [6.1, 3.93, 7.81], [-1.46, 6.55, 7.01], [2.65, 6.46, 9.4], [-2.51, 7.2, 9.36], [2.55, 3.64, 9.5], [-0.06, 2.57, 9.66], [-1.38, 6.27, 11.59], [-1.3, 3.63, 11.73], [3.86, 0.0, 11.73], [3.92, 2.82, 11.85], [0.06, 2.82, 13.83], [2.56, 3.63, 13.95], [0.0, 0.0, 13.95], [2.48, 6.26, 14.07], [3.78, 2.63, 16.06], [1.26, 7.27, 16.17], [-1.3, 3.63, 16.17], [-1.24, 6.46, 16.29], [2.62, 6.46, 18.28], [0.0, 0.0, 18.4], [2.56, 3.63, 18.4], [-0.08, 2.63, 18.52], [-1.37, 6.26, 20.5], [-1.3, 3.63, 20.62], [3.86, 0.0, 20.62], [3.92, 2.82, 20.74], [0.06, 2.8, 22.7], [2.57, 3.63, 22.84], [5.13, 7.25, 22.85], [2.48, 6.27, 22.95], [3.78, 2.62, 24.95], [1.27, 7.24, 25.04], [6.42, 3.64, 25.01], [-1.24, 6.45, 25.19], [2.57, 6.49, 27.17], [5.11, 7.15, 27.34], [2.57, 3.68, 27.28], [-0.05, 2.58, 27.31], [5.9, 3.96, 49.91], [3.59, 2.87, 50.63], [2.4, 3.72, 48.4], [2.44, 6.4, 48.31], [6.25, 3.73, 46.2], [3.7, 2.8, 46.24], [2.4, 3.72, 44.12], [2.43, 6.42, 44.12], [6.26, 3.72, 42.02], [3.73, 2.79, 42.02], [2.4, 3.72, 39.92], [-0.13, 2.79, 39.92], [6.26, 3.72, 37.82], [3.73, 2.79, 37.82], [2.4, 3.72, 35.71], [2.43, 6.42, 35.71], [6.26, 3.73, 33.62], [3.72, 2.79, 33.6], [2.37, 3.75, 31.52], [2.43, 6.44, 31.53], [6.27, 3.81, 29.46], [3.76, 2.76, 29.45], [3.33, 0.33, 49.91], [-1.57, 6.5, 50.63], [7.56, 0.08, 48.4], [-0.12, 2.77, 48.31], [3.69, 0.1, 46.2], [-1.45, 6.44, 46.24], [7.56, 0.09, 44.12], [-0.13, 2.79, 44.12], [3.7, 0.09, 42.02], [-1.43, 6.42, 42.02], [7.56, 0.09, 39.92], [2.43, 6.42, 39.92], [3.7, 0.09, 37.82], [-1.43, 6.42, 37.82], [7.56, 0.09, 35.71], [-0.13, 2.79, 35.71], [3.69, 0.09, 33.62], [-1.44, 6.43, 33.61], [7.56, 0.08, 31.48], [-0.14, 2.78, 31.52], [3.68, 0.03, 29.42], [-1.45, 6.46, 29.36]], "largest_force_eV_per_A": 0.024}, "notes_on_the_results": {"warnings": ["r²SCAN all but closes ZnSnSb₂'s gap, so its edges are less sure.", "r²SCAN all but closes InAs's gap, so its edges are less sure.", "In r²SCAN's narrower gaps the two crystals' bands overlap, so charge that passes between them may make the offsets too small."]}, "run_times": ["structure search with the learned potential PET-MAD and D3 (84 atoms): 123 s on 16 vCPUs (Intel Xeon).", "r²SCAN+rVV10 potentials and edges of a bulk crystal in our DFT code, 2 runs (2 to 8 atoms): 4 to 10 s each on 16 vCPUs (AMD EPYC).", "HSE06 band edges of a bulk crystal in our DFT code, 2 runs (2 to 8 atoms): 6 to 34 s each on 16 vCPUs (AMD EPYC, Intel Xeon).", "r²SCAN+rVV10 relaxation of a slab in our DFT code, 3 runs (40 to 84 atoms): 37 to 109 s each on 16 vCPUs (AMD EPYC, Intel Xeon).", "r²SCAN+rVV10 single point of a slab in our DFT code, 3 runs (40 to 84 atoms): 39 to 136 s each on 16 vCPUs (AMD EPYC, Intel Xeon)."]}